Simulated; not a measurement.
{"material": "Ia-3 Dy₂O₃(110) on Fm-3m HfO₂(110)", "family": "junctions of semiconductors and insulators", "design": {"substrate": "HfO2 Fm-3m", "film": "Dy2O3", "fit": 1}, "method": "One abrupt interface between two stoichiometric slabs in vacuum, at 0 K, with the film strained to the substrate. Indices are on the axes of each space group's standard setting. Each crystal was relaxed beforehand in r²SCAN+rVV10 in VASP. The learned potential PET-MAD ranked its faces and endings, and with D3 chose the arrangement, and but for magnetic metals and some other magnets set the film's thinning and inner displacements and each slab's far face, which DFT holds as they are. r²SCAN+rVV10 in our DFT code (PAW, 480 eV, dipole correction) relaxed up to 6 Å on each side of the interface, and the same atoms of each slab alone, for up to three pairs of endings. The values are those of the pair with the highest work of separation less the cost of its two cuts, which is the potential's less what the bare slabs gain in DFT. Band edges are those of the unstrained bulk crystals in HSE06, plus any spin–orbit shift from r²SCAN in VASP, lined up by the atoms' potentials in each slab's middle, and followed to the interface along any field there.", "check_against_measurements": {"summary": "The valence offsets were compared with published measurements on 103 pairs, whatever face was measured, and the conduction offsets on 40, many of them derived from measured gaps. They were 0.91 and 0.93 eV off (root mean square). Half of the valence offsets were within 0.38 eV, but 19 missed by over 1 eV, and the worst by 3.9 eV. Sorted afterwards, those with a face that is said to be made neutral by a partly filled plane, or with a warning of a field, did no better than predicting no change, and those with a gap of over 6 eV were about 1.2 eV off. The work and the dipole are unchecked. About a fifth of the library was added after this comparison: most of its magnets, ordered alloys and semimetals, every crystal of over 24 atoms, and those with Pr, Nd or a noble gas.", "properties": {"valence offset": {"bar": "missed, with a mean error in a change of 0.92 eV, against a bar of 0.35 and 1.76 for predicting no change", "least_change_taken_as_resolved": "0.95 eV"}, "conduction offset": {"bar": "missed, with a mean error in a change of 0.70 eV, against a bar of 0.35 and 1.42 for predicting no change", "least_change_taken_as_resolved": "0.95 eV"}}}, "known_limit": "Where our DFT code holds a lanthanide's 4f shell in the core, it uses pslibrary's PAW files with an added f projector. That projector was set by agreement with VASP, so a repeat in VASP isn't wholly independent. Our DFT code often warns that a k-mesh, which is shifted off Γ, lacks the crystal's symmetry. For 107 bulk crystals with that warning, the HSE06 gaps were within 0.1 eV of VASP's. Its effect on the slabs is untested.", "warnings": ["The 4f electrons of Dy are held in the core, as for a trivalent atom, by pslibrary's PAW files with an added f projector that was set by agreement with VASP.", "Only those faces of Dy₂O₃ that have small cells were tried, so it may have one of lower energy.", "Nothing tests how far the two crystals would react in time, or whether this interface could be grown. Other faces, endings or oxygen contents can give very different values."], "substrate": {"formula": "HfO2", "space_group": "Fm-3m", "lattice_lengths_A": [5.038, 5.038, 5.038], "face": "(110)", "cells_in_the_ending": 1, "outer_planes_before_relaxing": "HfO₂, HfO₂ at 1.8 Å", "on_the_relaxed_bare_face": "each element's outermost atom lies at a depth of 0.0 Å for O and 0.3 Å for Hf", "hse06_gap_eV": 5.43, "r2scan_rvv10_gap_without_spin_orbit_coupling_eV": 4.29, "spin_orbit_coupling_included": true, "bare_ionisation_energy_eV": 6.62, "bare_electron_affinity_eV": 1.19}, "film": {"formula": "Dy2O3", "space_group": "Ia-3", "lattice_lengths_A": [10.57, 10.57, 10.57], "face": "(110)", "cells_in_the_ending": 1, "outer_planes_before_relaxing": "DyO₃, Dy₃O₂ at 0.4 Å, O at 0.6 Å, Dy₃O₃ at 2.1 Å", "on_the_relaxed_bare_face": "each element's outermost atom lies at a depth of 0.0 Å for O and 0.1 Å for Dy", "note": "The lattice lengths are the unstrained crystal's, and the bare levels the strained film's.", "hse06_gap_eV": 5.49, "r2scan_rvv10_gap_without_spin_orbit_coupling_eV": 4.43, "spin_orbit_coupling_included": true, "bare_ionisation_energy_eV": 6.05, "bare_electron_affinity_eV": 0.56}, "fit": "1 cell of Dy₂O₃(110) on 4 of HfO₂(110), with [1-11] along [1-1-1], in 71.8 Å² and 232 atoms; the film is strained by −4.7% and −4.7% in the plane and +4.6% along its normal", "values": {"valence_offset_eV": -0.62, "conduction_offset_eV": -0.56, "work_of_separation_J_per_m2": 3.4, "shortest_distance_across_A": 2.08, "interface_dipole_eV": -1.19, "alignment": "staggered (type II), with the lower conduction edge in Dy₂O₃ and the higher valence edge in HfO₂"}, "standard_errors": {"work_of_separation_J_per_m2": 0.01, "valence_offset_eV": 0.04, "conduction_offset_eV": 0.04, "interface_dipole_eV": 0.17, "shortest_distance_across_A": 0.02}, "definitions": {"valence_offset_eV": "The film's valence edge less the substrate's.", "conduction_offset_eV": "The film's conduction edge less the substrate's.", "work_of_separation_J_per_m2": "The energy to part the interface into two relaxed slabs, with the film still strained.", "shortest_distance_across_A": "The shortest distance between an atom of the substrate and one of the film.", "interface_dipole_eV": "How far joining raises the film's levels against the substrate's, from where a common vacuum level puts them.", "standard_errors": "Rough allowances for tied endings, a field in a slab, charge in r²SCAN's bands or a semimetal's gap on the k-mesh. They aren't statistical, and leave out the method's own error."}, "search": ["the learned potential PET-MAD, with D3's dispersion, relaxed 32 placings of 2 pairs of endings, and has a work of separation of 3.38 J/m² for this one", "HfO₂ ends, before relaxing and in one cell of its face, in HfO₂, HfO₂ at 1.8 Å", "Dy₂O₃ ends, before relaxing and in one cell of its face, in DyO₃, Dy₃O₂ at 0.4 Å, O at 0.6 Å, Dy₃O₃ at 2.1 Å", "the potential has no spin, and was given Y in place of Dy"], "other_endings": ["in the same DFT with Dy₂O₃ ending in Dy₃O₃, DyO₃ at 0.4 Å, DyO₃ at 1.9 Å, Dy₃O₂ at 2.2 Å, which ranks 0.03 J/m² behind: valence offset −0.70 eV, conduction offset −0.64 eV, dipole −1.52 eV and work of separation 3.37 J/m², with a bare ionisation energy of 5.80 eV for Dy₂O₃ and O–Hf nearest across (its joined cell's furthest atom, of O, moved 0.39 Å)", "another pair of endings ties with the first, in this ranking or in the potential's alone, so its values could have come first"], "bonding": "shortest distance across 2.08 Å (O–Hf, the film's atom first); contacts within 1.17 times their covalent radii and 0.7 Å of both atoms' shortest: O–Hf 8.4 per nm² at 2.08–2.27 Å, Dy–O 11.1 per nm² at 2.17–2.39 Å", "structure": {"cell_A": [[7.125, 5.038, 0.0], [-7.125, 5.038, 0.0], [0.0, 0.0, 51.2]], "symbols": "Hf O O Hf O O Hf O O Hf O O Hf O O Hf O O Hf O O Hf O O Hf O O Hf O O Hf O O Hf O O Hf O O Hf O O Hf O O Hf O O Hf O O Hf O O Hf O O Hf O O Hf O O Hf O O Hf O O Hf O O Hf O O Hf O O Hf O O Hf O O Hf O O Hf O O Hf O O Hf O O Hf O O Hf O O Hf O O Hf O O Hf O O Hf O O Hf O O Hf O O Hf O O Hf O O Hf O O Hf O O Dy O O O Dy Dy O O O Dy O Dy O O Dy Dy O O Dy O Dy O O O Dy Dy O O O Dy O Dy O O Dy Dy O O Dy O Dy O O O Dy Dy O O O Dy O Dy O O Dy Dy O O Dy O Dy O O O Dy Dy O O O Dy O Dy O O Dy Dy O O Dy O Dy O O O Dy Dy O O O Dy O Dy O O Dy Dy O O Dy O", "substrate_atoms": 132, "positions_from_the_learned_potential_A": [[0.0, 5.03, 7.05], [-1.78, 6.25, 6.79], [5.34, 3.82, 6.79], [-1.78, 7.55, 8.44], [0.0, 8.8, 8.61], [-3.56, 6.3, 8.62], [-3.56, 5.04, 10.47], [-1.78, 6.3, 10.4], [5.34, 3.78, 10.4], [-1.78, 7.56, 12.18], [3.56, 3.78, 12.18], [-0.0, 6.3, 12.18], [-3.56, 5.04, 13.96], [-1.78, 6.3, 13.96], [-1.78, 8.82, 13.96], [-1.78, 7.56, 15.74], [3.56, 3.78, 15.74], [-3.56, 6.3, 15.74], [-3.56, 5.04, 17.52], [-1.78, 6.3, 17.52], [-1.78, 8.82, 17.52], [-1.78, 7.56, 19.31], [3.56, 3.78, 19.31], [-3.56, 6.3, 19.31], [-3.6, 4.98, 21.02], [-1.9, 6.14, 21.1], [-1.73, 8.68, 21.1], [-1.76, 7.55, 22.87], [3.49, 4.01, 22.83], [-3.63, 6.55, 23.09], [-3.56, 5.16, 24.6], [-1.59, 6.18, 24.58], [-1.85, 8.77, 24.54], [-3.56, 5.03, 7.05], [-5.34, 6.25, 6.79], [1.78, 3.82, 6.79], [1.78, 2.52, 8.44], [3.56, 3.76, 8.61], [0.0, 1.26, 8.62], [7.12, 5.04, 10.47], [1.78, 1.26, 10.4], [1.78, 3.78, 10.4], [1.78, 2.52, 12.18], [-0.0, 3.78, 12.18], [-3.56, 6.3, 12.18], [0.0, 0.0, 13.96], [1.78, 1.26, 13.96], [1.78, 3.78, 13.96], [1.78, 2.52, 15.74], [0.0, 3.78, 15.74], [0.0, 1.26, 15.74], [0.0, 0.0, 17.52], [1.78, 1.26, 17.52], [1.78, 3.78, 17.52], [1.78, 2.52, 19.31], [-0.0, 3.78, 19.31], [-0.0, 1.26, 19.31], [-7.11, 5.05, 21.1], [-5.3, 6.15, 21.11], [1.65, 3.62, 21.14], [1.74, 2.63, 22.97], [-0.1, 4.01, 23.09], [-0.0, 1.45, 22.83], [0.02, 10.04, 24.6], [1.63, 1.18, 24.88], [1.85, 3.73, 24.72], [3.56, 5.03, 7.05], [1.78, 6.25, 6.79], [-5.34, 3.82, 6.79], [1.78, 7.55, 8.44], [-3.56, 3.76, 8.61], [0.0, 6.3, 8.62], [-0.0, 5.04, 10.47], [1.78, 6.3, 10.4], [-5.34, 3.78, 10.4], [1.78, 7.56, 12.18], [0.0, 8.82, 12.18], [3.56, 6.3, 12.18], [0.0, 5.04, 13.96], [1.78, 6.3, 13.96], [1.78, 8.82, 13.96], [1.78, 7.56, 15.74], [0.0, 8.82, 15.74], [0.0, 6.3, 15.74], [0.0, 5.04, 17.52], [1.78, 6.3, 17.52], [1.78, 8.82, 17.52], [1.78, 7.56, 19.31], [0.0, 8.82, 19.31], [0.0, 6.3, 19.31], [-0.02, 5.04, 21.14], [1.92, 6.15, 21.15], [1.75, 8.66, 21.08], [1.8, 7.52, 22.91], [0.1, 8.98, 22.93], [0.0, 6.6, 22.51], [-0.02, 4.84, 25.0], [1.49, 6.18, 24.6], [-5.1, 3.72, 24.71], [0.0, 10.07, 7.05], [5.34, 6.25, 6.79], [-1.78, 3.82, 6.79], [-1.78, 2.52, 8.44], [0.0, 3.76, 8.61], [3.56, 6.3, 8.62], [3.56, 5.04, 10.47], [-1.78, 1.26, 10.4], [-1.78, 3.78, 10.4], [-1.78, 2.52, 12.18], [-3.56, 3.78, 12.18], [-0.0, 1.26, 12.18], [3.56, 5.04, 13.96], [5.34, 6.3, 13.96], [-1.78, 3.78, 13.96], [-1.78, 2.52, 15.74], [-3.56, 3.78, 15.74], [3.56, 6.3, 15.74], [3.56, 5.04, 17.52], [5.34, 6.3, 17.52], [-1.78, 3.78, 17.52], [-1.78, 2.52, 19.31], [-3.56, 3.78, 19.31], [3.56, 6.3, 19.31], [3.6, 4.99, 21.04], [5.28, 6.16, 21.17], [-1.68, 3.6, 21.12], [-1.79, 2.59, 22.99], [-3.49, 3.99, 22.81], [3.62, 6.53, 23.24], [3.55, 5.0, 24.73], [-1.54, 1.18, 24.9], [-2.05, 3.73, 24.89], [-3.81, 4.86, 44.38], [1.96, 4.03, 44.41], [-1.82, 8.31, 44.32], [-5.56, 6.11, 44.38], [0.0, 9.61, 44.17], [0.04, 4.77, 44.08], [-1.45, 1.05, 43.96], [1.93, 8.37, 44.03], [-1.89, 3.93, 44.2], [3.84, 4.91, 43.89], [0.01, 6.23, 42.56], [1.95, 2.39, 42.69], [-3.42, 5.9, 42.51], [3.42, 6.45, 42.32], [-1.79, 2.47, 42.38], [-1.77, 7.5, 42.28], [0.15, 3.53, 42.26], [-0.12, 9.05, 42.03], [1.64, 7.58, 41.96], [3.59, 3.74, 41.99], [-0.18, 4.98, 40.58], [-1.58, 1.13, 40.49], [1.67, 1.63, 40.49], [-2.08, 3.79, 40.46], [-3.56, 5.39, 40.31], [3.58, 5.26, 40.33], [-5.03, 3.8, 40.17], [-1.65, 6.62, 40.17], [1.59, 6.14, 40.15], [-6.93, 5.02, 40.04], [3.54, 3.77, 38.68], [-1.6, 2.55, 38.65], [0.15, 4.02, 38.59], [-0.15, 8.55, 38.43], [1.78, 2.48, 38.36], [1.78, 7.52, 38.36], [3.71, 6.49, 38.3], [-3.71, 5.97, 38.13], [-1.96, 7.44, 38.08], [0.02, 1.19, 38.04], [3.37, 5.0, 36.69], [-5.14, 3.85, 36.57], [-1.89, 3.37, 36.55], [1.48, 6.21, 36.53], [0.0, 4.61, 36.41], [-0.0, 9.77, 36.41], [-1.48, 6.21, 36.29], [1.9, 3.37, 36.27], [5.14, 3.85, 36.25], [-3.37, 5.0, 36.13], [-0.02, 1.19, 34.78], [1.96, 7.45, 34.74], [3.71, 5.97, 34.69], [-3.71, 6.48, 34.52], [-1.78, 7.52, 34.46], [-1.78, 2.48, 34.46], [0.15, 8.55, 34.39], [-0.14, 4.02, 34.23], [1.6, 2.55, 34.17], [-3.54, 3.77, 34.13], [6.94, 4.99, 32.79], [-1.58, 6.14, 32.66], [1.67, 6.63, 32.64], [5.04, 3.78, 32.63], [3.56, 5.38, 32.5], [-3.56, 5.27, 32.5], [2.09, 3.79, 32.38], [-1.67, 1.59, 32.36], [-5.55, 6.15, 32.35], [0.19, 5.0, 32.22], [-3.58, 3.79, 30.85], [-1.59, 7.58, 30.82], [0.15, 9.07, 30.78], [-0.16, 3.51, 30.61], [1.79, 7.52, 30.56], [1.77, 2.48, 30.52], [-3.42, 6.5, 30.46], [3.41, 5.96, 30.33], [-1.98, 2.41, 30.28], [0.03, 6.23, 30.22], [-3.74, 5.04, 28.82], [1.94, 3.85, 28.73], [-1.83, 8.33, 28.68], [1.5, 1.19, 28.64], [0.02, 9.66, 28.61], [-0.02, 4.74, 28.6], [-1.49, 1.15, 28.5], [1.94, 8.38, 28.48], [-2.0, 3.85, 28.46], [3.78, 4.92, 28.36], [-0.03, 6.13, 26.85], [1.96, 2.43, 26.74], [-3.44, 5.86, 26.64], [3.42, 6.31, 26.59], [-1.85, 2.45, 26.69], [-1.75, 7.51, 26.43], [0.06, 3.51, 26.59], [-0.04, 9.11, 26.45], [1.62, 7.51, 26.43], [3.64, 3.77, 26.49]], "relaxed_positions_A": [[0.0, 5.03, 7.05], [-1.78, 6.25, 6.79], [5.34, 3.82, 6.79], [-1.78, 7.55, 8.44], [0.0, 8.8, 8.61], [-3.56, 6.3, 8.62], [-3.56, 5.04, 10.47], [-1.78, 6.3, 10.4], [5.34, 3.78, 10.4], [-1.78, 7.56, 12.18], [3.56, 3.78, 12.18], [0.0, 6.3, 12.18], [-3.56, 5.04, 13.96], [-1.78, 6.3, 13.96], [-1.78, 8.82, 13.96], [-1.78, 7.56, 15.74], [3.56, 3.78, 15.74], [-3.56, 6.3, 15.74], [-3.56, 5.04, 17.52], [-1.78, 6.3, 17.52], [-1.78, 8.82, 17.52], [-1.78, 7.56, 19.31], [3.56, 3.78, 19.31], [-3.56, 6.3, 19.31], [-3.6, 4.98, 21.02], [-1.9, 6.14, 21.1], [-1.73, 8.68, 21.1], [-1.76, 7.55, 22.87], [3.48, 4.0, 22.84], [-3.63, 6.54, 23.07], [-3.56, 5.16, 24.6], [-1.59, 6.19, 24.57], [-1.84, 8.77, 24.54], [-3.56, 5.03, 7.05], [-5.34, 6.25, 6.79], [1.78, 3.82, 6.79], [1.78, 2.52, 8.44], [3.56, 3.76, 8.61], [0.0, 1.26, 8.62], [7.12, 5.04, 10.47], [1.78, 1.26, 10.4], [1.78, 3.78, 10.4], [1.78, 2.52, 12.18], [0.0, 3.78, 12.18], [-3.56, 6.3, 12.18], [0.0, 0.0, 13.96], [1.78, 1.26, 13.96], [1.78, 3.78, 13.96], [1.78, 2.52, 15.74], [0.0, 3.78, 15.74], [0.0, 1.26, 15.74], [0.0, 0.0, 17.52], [1.78, 1.26, 17.52], [1.78, 3.78, 17.52], [1.78, 2.52, 19.31], [0.0, 3.78, 19.31], [0.0, 1.26, 19.31], [-7.11, 5.05, 21.1], [-5.3, 6.16, 21.11], [1.66, 3.62, 21.13], [1.74, 2.63, 22.97], [-0.09, 4.0, 23.09], [-0.0, 1.44, 22.83], [0.02, 10.04, 24.6], [1.64, 1.19, 24.86], [1.85, 3.72, 24.74], [3.56, 5.03, 7.05], [1.78, 6.25, 6.79], [-5.34, 3.82, 6.79], [1.78, 7.55, 8.44], [-3.56, 3.76, 8.61], [0.0, 6.3, 8.62], [-0.0, 5.04, 10.47], [1.78, 6.3, 10.4], [-5.34, 3.78, 10.4], [1.78, 7.56, 12.18], [0.0, 8.82, 12.18], [3.56, 6.3, 12.18], [0.0, 5.04, 13.96], [1.78, 6.3, 13.96], [1.78, 8.82, 13.96], [1.78, 7.56, 15.74], [0.0, 8.82, 15.74], [0.0, 6.3, 15.74], [0.0, 5.04, 17.52], [1.78, 6.3, 17.52], [1.78, 8.82, 17.52], [1.78, 7.56, 19.31], [0.0, 8.82, 19.31], [0.0, 6.3, 19.31], [-0.02, 5.04, 21.14], [1.92, 6.15, 21.15], [1.76, 8.67, 21.08], [1.8, 7.52, 22.91], [0.11, 8.98, 22.92], [0.0, 6.6, 22.52], [-0.02, 4.84, 25.0], [1.5, 6.18, 24.59], [-5.1, 3.72, 24.71], [0.0, 10.07, 7.05], [5.34, 6.25, 6.79], [-1.78, 3.82, 6.79], [-1.78, 2.52, 8.44], [0.0, 3.76, 8.61], [3.56, 6.3, 8.62], [3.56, 5.04, 10.47], [-1.78, 1.26, 10.4], [-1.78, 3.78, 10.4], [-1.78, 2.52, 12.18], [-3.56, 3.78, 12.18], [0.0, 1.26, 12.18], [3.56, 5.04, 13.96], [5.34, 6.3, 13.96], [-1.78, 3.78, 13.96], [-1.78, 2.52, 15.74], [-3.56, 3.78, 15.74], [3.56, 6.3, 15.74], [3.56, 5.04, 17.52], [5.34, 6.3, 17.52], [-1.78, 3.78, 17.52], [-1.78, 2.52, 19.31], [-3.56, 3.78, 19.31], [3.56, 6.3, 19.31], [3.59, 4.99, 21.05], [5.29, 6.16, 21.16], [-1.69, 3.61, 21.12], [-1.79, 2.59, 23.0], [-3.49, 3.99, 22.81], [3.62, 6.52, 23.22], [3.54, 5.0, 24.73], [-1.55, 1.18, 24.9], [-2.04, 3.74, 24.89], [-3.81, 4.87, 44.37], [1.96, 4.03, 44.4], [-1.82, 8.32, 44.3], [-5.56, 6.11, 44.36], [0.0, 9.61, 44.15], [0.04, 4.77, 44.07], [-1.46, 1.06, 43.94], [1.92, 8.37, 44.02], [-1.89, 3.94, 44.19], [3.83, 4.91, 43.88], [0.01, 6.23, 42.54], [1.95, 2.39, 42.68], [-3.42, 5.91, 42.5], [3.42, 6.45, 42.31], [-1.79, 2.47, 42.37], [-1.77, 7.5, 42.26], [0.15, 3.53, 42.25], [-0.13, 9.05, 42.02], [1.63, 7.59, 41.95], [3.59, 3.74, 41.97], [-0.18, 4.98, 40.57], [-1.58, 1.13, 40.48], [1.67, 1.63, 40.48], [-2.08, 3.79, 40.45], [-3.56, 5.39, 40.3], [3.58, 5.26, 40.31], [-5.03, 3.8, 40.16], [-1.65, 6.62, 40.15], [1.59, 6.14, 40.13], [-6.93, 5.02, 40.03], [3.54, 3.77, 38.67], [-1.6, 2.55, 38.63], [0.15, 4.03, 38.58], [-0.15, 8.55, 38.42], [1.78, 2.48, 38.35], [1.78, 7.52, 38.35], [3.71, 6.49, 38.29], [-3.71, 5.97, 38.12], [-1.96, 7.45, 38.07], [0.02, 1.19, 38.03], [3.37, 5.0, 36.68], [-5.14, 3.85, 36.55], [-1.9, 3.37, 36.53], [1.48, 6.21, 36.52], [-0.0, 4.61, 36.4], [-0.0, 9.77, 36.4], [-1.48, 6.21, 36.27], [1.9, 3.37, 36.26], [5.14, 3.85, 36.24], [-3.37, 5.0, 36.11], [-0.02, 1.19, 34.76], [1.96, 7.45, 34.73], [3.71, 5.97, 34.67], [-3.71, 6.49, 34.51], [-1.78, 7.52, 34.44], [-1.78, 2.48, 34.44], [0.15, 8.55, 34.38], [-0.15, 4.03, 34.21], [1.6, 2.55, 34.16], [-3.54, 3.77, 34.12], [6.94, 5.0, 32.77], [-1.58, 6.15, 32.65], [1.67, 6.63, 32.63], [5.04, 3.79, 32.61], [3.56, 5.38, 32.49], [-3.56, 5.27, 32.49], [2.09, 3.79, 32.37], [-1.67, 1.59, 32.35], [-5.55, 6.15, 32.33], [0.19, 5.0, 32.21], [-3.58, 3.79, 30.84], [-1.59, 7.58, 30.81], [0.16, 9.07, 30.77], [-0.16, 3.52, 30.6], [1.79, 7.52, 30.56], [1.77, 2.47, 30.51], [-3.42, 6.49, 30.46], [3.41, 5.96, 30.33], [-1.98, 2.42, 30.27], [0.03, 6.23, 30.21], [-3.75, 5.04, 28.82], [1.94, 3.84, 28.72], [-1.84, 8.33, 28.68], [1.5, 1.19, 28.63], [0.02, 9.65, 28.61], [-0.02, 4.73, 28.6], [-1.49, 1.15, 28.5], [1.95, 8.38, 28.47], [-2.0, 3.84, 28.45], [3.79, 4.91, 28.36], [-0.02, 6.13, 26.84], [1.96, 2.43, 26.75], [-3.43, 5.87, 26.64], [3.41, 6.3, 26.58], [-1.86, 2.46, 26.7], [-1.75, 7.52, 26.42], [0.06, 3.5, 26.59], [-0.04, 9.11, 26.46], [1.62, 7.51, 26.43], [3.64, 3.77, 26.49]], "largest_force_eV_per_A": 0.078}, "notes_on_the_results": {"warnings": ["In the slab of Dy₂O₃, the elements' potentials have shifted from the bulk's by amounts that differ by 0.33 eV, and their mean places its edges."]}, "run_times": ["structure search with the learned potential PET-MAD and D3 (232 atoms): 645 s on 16 vCPUs (Intel Xeon).", "r²SCAN+rVV10 potentials and edges of a bulk crystal in our DFT code, 2 runs (3 to 40 atoms): 7 to 9 s each on 16 vCPUs (AMD EPYC, Intel Xeon).", "HSE06 band edges of a bulk crystal in our DFT code (3 atoms): 8 s on 16 vCPUs (Intel Xeon).", "HSE06 band edges of a bulk crystal in our DFT code (40 atoms): 116 s on 60 vCPUs (AMD EPYC).", "r²SCAN+rVV10 relaxation of a slab in our DFT code, 5 runs (100 to 232 atoms): 70 to 581 s each on 16 vCPUs (Intel Xeon).", "r²SCAN+rVV10 single point of a slab in our DFT code, 2 runs (232 atoms): 377 to 482 s each on 60 vCPUs (Intel Xeon).", "r²SCAN+rVV10 single point of a slab in our DFT code, 3 runs (100 to 132 atoms): 121 to 258 s each on 16 vCPUs (Intel Xeon)."]}